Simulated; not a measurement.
{"formula": "BaGa2O4", "space_group": "Cmc2_1", "property": "surface energy and band edges", "of": {"face": "(0 2 1)", "terminations": ["Ba, with Ba3O4 at 0.18 Å beneath it as cut", "Ga4O5, with O at 0.41 Å beneath it as cut"]}, "method": {"name": "r²SCAN on a slab", "program": "dft"}, "notes": ["The cut breaks 13.0 Ba–O (2.67 to 3.24 Å) and 4.3 Ga–O (1.84 Å) bonds per nm², for the two new faces together.", "The slab's two sides differ, so its energy and stress are their means, and any pair of numbers is in the order of the terminations.", "The slab is bare and stoichiometric. A learned potential (PET-OMat) chose its cut.", "The remaining notes are on the crystal's structure and ground state.", "The gap in r²SCAN is typically 20 to 30% too narrow, by our tests."], "caution": "Some of these results are doubtful; see the notes after them.", "structure": {"cell": {"a": 8.51, "b": 18.835, "c": 5.337}, "sites": [["Ba", "4a", 0, 0.1195, 0], ["Ba", "4a", 0, 0.37, 0.4643], ["Ga", "8b", 0.2042, 0.2102, 0.4728], ["Ga", "8b", 0.216, 0.0442, 0.4935], ["O", "4a", 0, 0.0525, 0.4845], ["O", "4a", 0, 0.2205, 0.3655], ["O", "8b", 0.2101, 0.3732, 0.8515], ["O", "8b", 0.2116, 0.2107, 0.818], ["O", "8b", 0.2243, 0.4635, 0.324]], "relaxed_in": "r²SCAN", "starting_structure": "a guess, made by putting other elements into another crystal's structure, and relaxing or resizing it with learned potentials", "slab": {"atoms": 140, "thickness_A": 23.2, "surface_cell": {"a": 8.51, "b": 11.63, "gamma": 68.5}}}, "values": {"mean_surface_energy_J_per_m2": null, "ionisation_energy_eV": null, "electron_affinity_eV": null}, "ground_state": {"method": "r²SCAN", "program": "dft", "energy_above_hull_meV_per_atom": 0, "magnetic_order": "none"}, "notes_on_the_results": {"notes": ["As cut, the slab has an electric field inside, from a polar cut or from charge that passes between its sides, and it wasn't relaxed. Another termination of this face needn't have one. Such a field tilts a slab's levels, and makes its energy depend on its thickness. So its figures are unreliable, and none is given as a value."], "on_the_method": {"known_error": "None applies, since it gives no value."}}, "run_times": {"this_property": ["The learned potential PET-OMat, first guess at the structure, which DFT may not use (28 atoms): 7 s on 4 vCPUs (AMD EPYC).", "The learned potential PET-OMat, screening and relaxations of candidate slabs, 4 runs (at most 128 atoms): from 96 s (1 face) to 9.6 min (13 faces) on 16 vCPUs (Intel Xeon), summing to 17 min.", "r²SCAN relaxation in a fixed cell, 8 runs (6 k-points, cell with vacuum): from 24 s (56 atoms, 6 steps) to 3.1 min (112 atoms, 12 steps) on 16 vCPUs (Intel Xeon), summing to 9.0 min.", "r²SCAN single point, 15 runs (cell with vacuum): from 14 s (56 atoms, 6 k-points) to 3.3 min (140 atoms, 9 k-points) on 16 vCPUs (Intel Xeon), summing to 16 min.", "r²SCAN single point, 4 runs (28 atoms): from 32 s (36 k-points) to 41 s (40 k-points) on 4 vCPUs (Intel Xeon), summing to 2.5 min.", "r²SCAN single point with band energies, 4 runs (cell with vacuum): from 92 s (84 atoms, 8 k-points, bands at 18 k-points) to 4.0 min (112 atoms, 8 k-points, bands at 18 k-points) on 16 vCPUs (Intel Xeon), summing to 13 min.", "r²SCAN single point with band energies, 2 runs (28 atoms, bands at 1 k-point): 18 s (12 k-points) and 26 s (24 k-points) on 4 vCPUs (Intel Xeon).", "HSE06 single point with band energies (28 atoms, 12 k-points, bands at 3 k-points): 43 s on 16 vCPUs (Intel Xeon).", "HSE06 single point, 3 runs (cell with vacuum): from 1.9 min to 3.6 min (both of those: 56 atoms, 6 k-points) on 16 vCPUs (Intel Xeon), summing to 7.8 min.", "Together these used 17 vCPU-hours.", "These runs were for 6 cuts of its faces together."]}}